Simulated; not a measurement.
{"material": "amorphous Si₅₇Sc₂₃Y₂₀ oxynitride with 29% N", "family": "silicate, aluminate and oxynitride glasses", "design": {"Al": 0, "Mg": 0, "Sr": 0, "La": 0, "Y": 20, "Sc": 23, "Ta": 0, "Ti": 0, "nitrogen": 29}, "nominal_atomic_percent": {"Si": 22.27, "Sc": 8.99, "Y": 7.82, "O": 43.25, "N": 17.67}, "method": "One small cell of this glass, which a learned potential quenched from the melt. r²SCAN in the DFT code relaxed the atoms without spin, in a cell whose volume the potential had set, and HSE06 was run on the result. A gap lies between a cell's highest filled and lowest empty levels at Γ, so tail and defect states count. The formation energy is from the elements' crystals and O₂ and N₂ molecules, with no correction. The quench is many orders of magnitude faster than any real melt's, and the glass has no hydrogen or pores, so a deposited film may be denser or lighter. This composition may crystallise, unmix or lose nitrogen when it is really melted.", "check_against_measurements": "None of these values has been checked against measurements.", "atoms_in_the_cell": {"N": 15, "O": 35, "Sc": 7, "Si": 19, "Y": 6}, "shows_crystalline_order": false, "formation_energy_ev_per_atom": -2.654, "r2scan_gap_ev": 3.554, "hse06_gap_ev": 4.602, "relaxation": {"converged": true, "steps": 14, "energy_change_ev": -0.195, "largest_force_left_ev_per_angstrom": 0.055}, "structure_from_the_learned_potential": {"cubic_cell_side_angstrom": 10.13, "positions_angstrom": {"N": [[6.45, 1.069, 2.708], [6.254, 1.868, 7.418], [5.174, 4.33, 2.478], [7.216, 0.363, 5.235], [3.576, 2.362, 8.536], [8.969, 3.585, 7.182], [8.21, 7.506, 8.934], [0.708, 1.661, 8.811], [1.484, 2.827, 3.723], [3.052, 6.672, 7.568], [9.041, 1.449, 3.907], [10.078, 9.215, 0.323], [7.468, 8.637, 1.129], [0.153, 6.31, 7.444], [4.333, 1.109, 6.022]], "O": [[6.254, 0.055, 9.34], [2.303, 9.438, 8.993], [5.933, 5.477, 4.94], [5.636, 9.091, 6.883], [3.883, 1.683, 1.656], [9.302, 6.693, 1.306], [9.679, 8.812, 3.182], [1.572, 6.418, 9.76], [9.374, 4.012, 9.714], [0.885, 0.795, 2.255], [7.675, 4.99, 2.883], [4.862, 9.402, 1.253], [10.124, 9.197, 7.778], [8.562, 8.088, 6.214], [7.265, 7.667, 3.871], [1.661, 4.199, 8.308], [3.048, 5.09, 4.112], [1.894, 9.453, 5.172], [0.613, 5.48, 3.256], [3.922, 6.899, 2.339], [4.249, 7.578, 5.247], [6.635, 5.322, 9.831], [1.946, 8.528, 2.02], [9.634, 3.153, 1.883], [1.844, 2.042, 6.448], [6.412, 6.193, 7.343], [4.006, 10.111, 3.567], [4.806, 3.902, 6.638], [1.063, 4.698, 5.705], [2.805, 4.75, 1.429], [8.596, 5.416, 5.416], [8.331, 1.671, 9.126], [6.165, 2.598, 10.065], [6.804, 3.149, 4.544], [5.511, 7.688, 9.545]], "Sc": [[7.608, 9.38, 2.994], [3.181, 8.328, 3.696], [6.993, 4.216, 6.466], [8.887, 6.465, 3.488], [3.997, 5.678, 6.015], [2.663, 1.276, 4.753], [6.496, 7.553, 5.697]], "Si": [[4.857, 0.622, 2.318], [5.924, 0.477, 6.31], [7.355, 1.627, 4.07], [8.812, 7.96, 0.377], [9.295, 7.699, 7.615], [4.579, 2.372, 7.186], [9.446, 2.785, 8.635], [1.684, 5.905, 8.196], [1.476, 4.428, 4.167], [9.753, 4.944, 6.48], [6.688, 6.616, 8.91], [6.319, 4.534, 3.663], [0.14, 2.117, 2.942], [3.814, 5.301, 2.601], [0.748, 10.009, 9.073], [6.738, 1.536, 9.001], [0.557, 9.37, 1.955], [1.986, 2.545, 7.987], [6.119, 8.996, 0.267]], "Y": [[4.153, 3.275, 0.414], [9.682, 9.891, 5.415], [3.159, 7.79, 0.264], [0.625, 4.98, 1.028], [3.343, 8.896, 6.922], [7.628, 3.877, 0.954]]}}, "structure_relaxed_by_dft": {"cubic_cell_side_angstrom": 10.13, "positions_angstrom": {"N": [[6.48, 1.055, 2.708], [6.237, 1.875, 7.451], [5.158, 4.289, 2.464], [7.238, 0.393, 5.26], [3.511, 2.3, 8.49], [8.964, 3.595, 7.175], [8.248, 7.526, 8.95], [0.646, 1.668, 8.785], [1.454, 2.823, 3.726], [3.016, 6.668, 7.529], [9.033, 1.394, 3.84], [10.091, 9.225, 0.33], [7.48, 8.635, 1.164], [0.146, 6.304, 7.448], [4.364, 1.233, 5.935]], "O": [[6.37, 0.022, 9.314], [2.306, 9.47, 9.015], [5.957, 5.488, 4.911], [5.593, 9.155, 6.856], [3.789, 1.597, 1.934], [9.328, 6.722, 1.324], [9.737, 8.822, 3.156], [1.624, 6.373, 9.76], [9.414, 4.104, 9.698], [0.901, 0.827, 2.205], [7.664, 4.989, 2.826], [4.876, 9.438, 1.203], [0.043, 9.188, 7.791], [8.57, 8.152, 6.238], [7.317, 7.717, 3.899], [1.66, 4.168, 8.226], [3.03, 5.077, 4.12], [1.928, 9.443, 5.115], [0.579, 5.486, 3.29], [3.857, 6.835, 2.309], [4.27, 7.553, 5.26], [6.694, 5.303, 9.763], [1.998, 8.582, 1.995], [9.604, 3.152, 1.861], [1.751, 1.917, 6.392], [6.435, 6.275, 7.319], [4.152, 9.924, 3.644], [4.844, 3.95, 6.706], [1.062, 4.67, 5.717], [2.755, 4.631, 1.461], [8.609, 5.448, 5.411], [8.252, 1.879, 9.297], [6.0, 2.535, 10.122], [6.834, 3.169, 4.521], [5.546, 7.686, 9.549]], "Sc": [[7.727, 9.421, 3.007], [3.166, 8.259, 3.708], [6.993, 4.236, 6.439], [8.856, 6.46, 3.475], [3.999, 5.684, 6.027], [2.703, 1.259, 4.682], [6.503, 7.628, 5.682]], "Si": [[4.894, 0.547, 2.392], [5.919, 0.533, 6.291], [7.36, 1.635, 4.075], [8.825, 7.982, 0.392], [9.314, 7.712, 7.615], [4.578, 2.405, 7.195], [9.423, 2.851, 8.662], [1.677, 5.878, 8.187], [1.452, 4.42, 4.172], [9.754, 4.95, 6.47], [6.736, 6.626, 8.894], [6.318, 4.541, 3.629], [0.134, 2.127, 2.91], [3.785, 5.231, 2.583], [0.747, 10.019, 9.091], [6.689, 1.561, 9.039], [0.601, 9.398, 1.945], [1.939, 2.495, 7.904], [6.154, 8.996, 0.269]], "Y": [[3.982, 3.057, 0.497], [9.676, 10.03, 5.495], [3.164, 7.805, 0.254], [0.595, 5.0, 1.062], [3.328, 8.88, 6.896], [7.594, 3.802, 0.893]]}}, "run_times": ["a learned potential's quench at 7 K/ps in LAMMPS, 4 melts to a run, 4 runs (399 to 402 atoms): 3,826 to 3,979 s each on 4 vCPUs (AMD EPYC).", "a learned potential's quench of 6 small cells in LAMMPS (79 atoms): 297 s on 4 vCPUs (AMD EPYC).", "r²SCAN relaxation, 6 runs (79 to 82 atoms): 45 to 120 s each on 16 vCPUs (Intel Xeon).", "r²SCAN single point, 6 runs (79 to 82 atoms): 9 to 14 s each on 16 vCPUs (AMD EPYC, Intel Xeon).", "HSE06 single point, 6 runs (79 to 82 atoms): 20 to 33 s each on 16 vCPUs (Intel Xeon)."]}